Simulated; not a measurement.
{"material": "P-31m Ta₂N(10-10) on Pbcn MgNb₂O₆(110)", "family": "metals on semiconductors and insulators", "design": {"substrate": "MgNb2O6", "film": "Ta2N", "fit": 1}, "method": "One abrupt interface between two stoichiometric slabs in vacuum, at 0 K, with the film strained to the substrate. Indices are on the axes of each space group's standard setting. Each crystal was relaxed beforehand in r²SCAN+rVV10 in VASP. The learned potential PET-MAD ranked its faces and endings, and with D3 chose the arrangement, and but for magnetic metals and some other magnets set the film's thinning and inner displacements and each slab's far face, which DFT holds as they are. r²SCAN+rVV10 in our DFT code (PAW, 480 eV, dipole correction) relaxed up to 6 Å on each side of the interface, and the same atoms of each slab alone, for up to three pairs of endings. The values are those of the pair with the highest work of separation less the cost of its two cuts, which is the potential's less what the bare slabs gain in DFT. Band edges are those of the unstrained bulk crystals in HSE06, plus any spin–orbit shift from r²SCAN in VASP, lined up by the atoms' potentials in each slab's middle, and followed to the interface along any field there.", "check_against_measurements": {"summary": "The barriers were compared with published measurements on 249 pairs, whatever face was measured and with a pair's two barriers related by its measured gap, and were 0.45 eV off for electrons and 0.53 for holes (root mean square), with the largest misses on wide gaps. Their differences between two substrates under one metal beat predicting none, though for electrons only narrowly without the gaps of over 5 eV, but those between two metals on one substrate didn't: they were 0.44 eV off against 0.38, though 70% of those measured at 0.2 eV or more had the right sign. The works were compared with those of 62 pairs, mostly from liquid drops on ceramics or glass and then raised by 28% (the median by which the solid metals' calculated surface energies exceed their liquids' measured surface tensions), and were 0.76 J/m² too high on average, most of all on nitrides, SiC and diamond, and their differences were worse than predicting none (1.04 against 0.54 J/m²). The dipole is unchecked. Where two metals' barriers were calculated to differ by 0.65 eV or more, the measured difference was typically a third of that, so a ranking of metals is the calculation's, and may not hold in real contacts. The 25 electron barriers that were calculated at 0.6 eV or less, with 1.5 eV or more for holes, were 0.5 eV too low on average. About a fifth of the library was added after this comparison: most of its magnets, ordered alloys and semimetals, every crystal of over 24 atoms, and those with Pr, Nd or a noble gas. Eleven electron barriers with those metals, seven of them Cr's, were then 0.77 eV off, or 0.43 without Cr on BN, which was 2.2 eV too low. Three more were stopped unfinished.", "properties": {"electron barrier": {"bar": "missed, with an error in a change of substrate of 0.63 eV, against a bar of 0.40 and 1.31 for predicting no change", "least_change_taken_as_resolved": "0.65 eV"}, "hole barrier": {"bar": "missed, with an error in a change of substrate of 0.80 eV, against a bar of 0.40 and 1.71 for predicting no change", "least_change_taken_as_resolved": "0.8 eV"}}, "failed": {"a barrier's change between two metals on one substrate": "an error of 0.44 eV, against a bar of 0.40 and 0.38 for predicting no change", "work of separation": "an error in a change of 1.04 J/m², against a bar of 0.45 and 0.54 for predicting no change"}}, "known_limit": "Against measurements of liquid metals on crystals with a gap, this method's works of separation did worse than predicting no change. They are those of ideal, clean faces, and can be many times the measured ones, above all on diamond, SiC and nitrides.", "warnings": ["Only those faces of MgNb₂O₆ that have small cells were tried, so it may have one of lower energy.", "Nothing tests how far the two crystals would react in time, or whether this interface could be grown. Other faces, endings or oxygen contents can give very different values."], "substrate": {"formula": "MgNb2O6", "space_group": "Pbcn", "lattice_lengths_A": [14.157, 5.684, 5.014], "face": "(110)", "cells_in_the_ending": 1, "outer_planes_before_relaxing": "O₂, Mg₂Nb₂O₂ at 0.6 Å, O₂ at 0.8 Å, O₂ at 1.4 Å", "on_the_relaxed_bare_face": "each element's outermost atom lies at a depth of 0.0 Å for O, 0.9 Å for Nb and 1.0 Å for Mg", "hse06_gap_eV": 5.18, "r2scan_rvv10_gap_without_spin_orbit_coupling_eV": 4.09, "spin_orbit_coupling_included": true, "bare_ionisation_energy_eV": 8.33, "bare_electron_affinity_eV": 3.14}, "film": {"formula": "Ta2N", "space_group": "P-31m", "lattice_lengths_A": [5.279, 5.279, 4.923], "face": "(10-10)", "cells_in_the_ending": 1, "outer_planes_before_relaxing": "Ta₂N, Ta₂N at 1.5 Å", "on_the_relaxed_bare_face": "each element's outermost atom lies at a depth of 0.0 Å for N and 0.2 Å for Ta", "note": "The lattice lengths are the unstrained crystal's, and the bare levels the strained film's.", "bare_work_function_eV": 4.23}, "fit": "3 cells of Ta₂N(10-10) on 1 of MgNb₂O₆(110), with [0001] along [001], in 76.5 Å² and 225 atoms; the film is strained by +1.8% and −3.7% in the plane and +0.6% along its normal", "values": {"electron_barrier_eV": 0.62, "hole_barrier_eV": 4.56, "work_of_separation_J_per_m2": 2.52, "shortest_distance_across_A": 1.92, "interface_dipole_eV": 0.46}, "standard_errors": {}, "definitions": {"electron_barrier_eV": "The substrate's conduction edge less the Fermi level.", "hole_barrier_eV": "The Fermi level less the substrate's valence edge.", "work_of_separation_J_per_m2": "The energy to part the interface into two relaxed slabs, with the film still strained.", "shortest_distance_across_A": "The shortest distance between an atom of the substrate and one of the film.", "interface_dipole_eV": "How far joining raises the film's levels against the substrate's, from where a common vacuum level puts them."}, "search": ["the learned potential PET-MAD, with D3's dispersion, relaxed 32 placings, and has a work of separation of 2.82 J/m² for this one", "MgNb₂O₆ ends, before relaxing and in one cell of its face, in O₂, Mg₂Nb₂O₂ at 0.6 Å, O₂ at 0.8 Å, O₂ at 1.4 Å", "Ta₂N ends, before relaxing and in one cell of its face, in Ta₂N, Ta₂N at 1.5 Å"], "other_endings": [], "bonding": "shortest distance across 1.92 Å (Ta–O, the film's atom first); contacts within 1.17 times their covalent radii and 0.7 Å of both atoms' shortest: Ta–O 13.1 per nm² at 1.92–2.54 Å, N–Nb 2.6 per nm² at 2.09–2.15 Å, Ta–Nb 2.6 per nm² at 2.71–2.77 Å", "structure": {"cell_A": [[5.014, 0.0, 0.0], [0.0, 15.255, 0.0], [0.0, 0.0, 48.0]], "symbols": "O O O O Nb Nb Mg Mg O O O O O O Nb Nb O O O O Nb Nb O O O O O O Mg Mg Nb Nb O O O O O O O O Nb Nb Mg Mg O O O O O O Nb Nb O O O O Nb Nb O O O O O O Mg Mg Nb Nb O O O O O O O O Nb Nb Mg Mg O O O O O O Nb Nb O O O O Nb Nb O O O O O O Mg Mg Nb Nb O O O O O O O O Nb Nb Mg Mg O O O O O O Nb Nb O O O O Nb Nb O O O O O O Mg Mg Nb Nb O O O O Ta Ta N Ta Ta N Ta Ta N Ta Ta N Ta Ta N Ta Ta N Ta Ta N Ta Ta N Ta Ta N Ta Ta N Ta Ta N Ta Ta N Ta Ta N Ta Ta N Ta Ta N Ta Ta N Ta Ta N Ta Ta N Ta Ta N Ta Ta N Ta Ta N Ta Ta N Ta Ta N Ta Ta N Ta Ta N Ta Ta N Ta Ta N", "substrate_atoms": 144, "positions_from_the_learned_potential_A": [[2.72, 7.2, 6.81], [4.8, 14.83, 6.81], [2.23, 4.47, 7.57], [0.28, 12.09, 7.56], [3.44, 5.85, 7.76], [4.08, 13.48, 7.76], [1.29, 0.38, 7.79], [1.21, 8.01, 7.79], [2.84, 1.59, 7.69], [4.68, 9.22, 7.69], [0.29, 6.28, 8.09], [2.21, 13.91, 8.09], [2.96, 11.53, 8.65], [4.57, 3.9, 8.65], [3.64, 2.23, 9.14], [3.88, 9.86, 9.14], [0.3, 1.3, 9.25], [2.21, 8.93, 9.25], [4.78, 13.77, 9.47], [2.74, 6.15, 9.47], [1.39, 12.43, 9.34], [1.12, 4.81, 9.34], [2.07, 3.26, 10.01], [0.43, 10.89, 10.0], [4.73, 8.42, 10.35], [2.79, 0.79, 10.34], [2.07, 13.18, 10.87], [0.44, 5.56, 10.87], [3.74, 14.34, 11.14], [3.78, 6.72, 11.14], [1.31, 9.14, 11.16], [1.2, 1.51, 11.16], [2.94, 10.35, 11.27], [4.58, 2.72, 11.27], [2.08, 7.65, 11.81], [0.43, 0.02, 11.81], [2.96, 5.08, 12.16], [4.56, 12.71, 12.16], [2.1, 2.35, 12.66], [0.4, 9.98, 12.66], [3.75, 3.59, 12.79], [3.77, 11.22, 12.79], [1.25, 13.63, 12.83], [1.25, 6.0, 12.83], [2.95, 14.78, 12.98], [4.57, 7.15, 12.98], [0.36, 4.27, 13.54], [2.15, 11.9, 13.54], [2.91, 9.45, 13.97], [4.61, 1.83, 13.97], [3.75, 0.15, 14.47], [3.77, 7.78, 14.47], [0.36, 14.39, 14.55], [2.15, 6.77, 14.55], [4.65, 11.45, 14.66], [2.87, 3.82, 14.66], [1.26, 10.44, 14.73], [1.24, 2.81, 14.73], [2.1, 1.14, 15.24], [0.4, 8.76, 15.24], [4.65, 6.32, 15.66], [2.87, 13.95, 15.66], [2.07, 11.06, 16.22], [0.44, 3.44, 16.22], [3.76, 12.21, 16.37], [3.76, 4.59, 16.37], [1.26, 7.0, 16.42], [1.24, 14.63, 16.42], [2.91, 8.24, 16.54], [4.61, 0.61, 16.54], [2.07, 5.52, 17.06], [0.44, 13.14, 17.06], [2.95, 2.96, 17.42], [4.57, 10.58, 17.42], [2.1, 0.23, 17.94], [0.4, 7.86, 17.94], [3.75, 1.47, 18.06], [3.77, 9.1, 18.06], [1.25, 11.51, 18.11], [1.25, 3.89, 18.11], [2.95, 12.66, 18.26], [4.57, 5.04, 18.26], [0.36, 2.15, 18.82], [2.15, 9.78, 18.82], [2.91, 7.34, 19.24], [4.61, 14.96, 19.24], [3.75, 13.29, 19.74], [3.77, 5.66, 19.74], [0.36, 12.28, 19.82], [2.15, 4.65, 19.82], [4.65, 9.33, 19.93], [2.87, 1.71, 19.93], [1.26, 8.32, 20.01], [1.24, 0.69, 20.01], [2.1, 14.27, 20.51], [0.4, 6.65, 20.51], [4.65, 4.2, 20.93], [2.87, 11.83, 20.93], [2.07, 8.95, 21.5], [0.44, 1.32, 21.5], [3.76, 10.1, 21.64], [3.76, 2.47, 21.64], [1.26, 4.88, 21.69], [1.24, 12.51, 21.69], [2.91, 6.12, 21.82], [4.61, 13.75, 21.82], [2.12, 3.45, 22.37], [0.41, 11.06, 22.4], [2.94, 0.89, 22.64], [4.57, 8.52, 22.72], [2.05, 13.42, 23.21], [0.45, 5.81, 23.24], [3.68, 14.62, 23.24], [3.81, 6.98, 23.24], [1.19, 9.46, 23.43], [1.3, 1.81, 23.35], [2.81, 10.59, 23.74], [4.77, 3.03, 23.65], [0.2, 0.21, 24.19], [2.29, 7.8, 24.31], [2.93, 5.29, 24.39], [4.56, 12.83, 24.52], [3.57, 11.35, 25.19], [3.98, 3.86, 25.07], [4.97, 9.99, 25.36], [2.69, 2.49, 25.24], [4.67, 7.11, 25.14], [2.8, 14.89, 25.06], [1.29, 6.22, 25.3], [1.19, 13.89, 25.26], [2.05, 12.35, 25.91], [0.72, 4.5, 25.84], [0.16, 2.22, 26.91], [2.52, 9.98, 26.7], [2.02, 6.81, 26.94], [0.26, 14.47, 26.67], [3.3, 8.26, 26.07], [4.18, 0.74, 25.97], [2.05, 2.89, 27.22], [0.59, 9.93, 27.33], [3.27, 4.47, 27.01], [4.36, 11.6, 27.41], [2.8, 1.03, 27.29], [4.62, 8.2, 27.42], [0.39, 12.47, 41.03], [2.54, 0.52, 41.04], [1.46, 14.13, 41.19], [2.72, 13.26, 39.63], [0.2, 14.99, 39.63], [3.97, 11.58, 39.7], [2.75, 0.58, 38.11], [0.18, 12.41, 38.1], [1.46, 14.13, 38.09], [0.19, 14.96, 36.56], [2.74, 13.29, 36.56], [1.46, 11.59, 36.58], [2.72, 0.57, 35.03], [0.2, 12.43, 35.03], [3.97, 14.13, 35.03], [2.74, 13.27, 33.51], [0.18, 14.96, 33.51], [1.43, 1.44, 33.5], [0.23, 12.39, 31.95], [2.69, 0.58, 32.04], [1.46, 14.12, 32.0], [2.77, 13.26, 30.49], [0.09, 14.96, 30.5], [3.87, 1.41, 30.46], [2.43, 0.57, 29.09], [0.43, 12.42, 28.94], [1.45, 14.11, 29.08], [0.39, 7.39, 41.03], [2.54, 10.7, 41.04], [1.46, 9.04, 41.19], [2.72, 8.18, 39.63], [0.2, 9.9, 39.63], [3.97, 6.5, 39.7], [2.75, 10.75, 38.11], [0.18, 7.33, 38.1], [1.46, 9.04, 38.09], [0.19, 9.88, 36.56], [2.74, 8.2, 36.56], [1.46, 6.5, 36.58], [2.72, 10.74, 35.03], [0.2, 7.34, 35.03], [3.97, 9.04, 35.03], [2.77, 8.18, 33.5], [0.21, 9.87, 33.5], [1.48, 11.57, 33.49], [0.2, 7.35, 31.95], [2.83, 10.73, 31.97], [1.53, 9.04, 31.98], [2.8, 8.21, 30.44], [0.28, 9.89, 30.44], [4.03, 11.59, 30.35], [2.84, 10.72, 28.78], [0.44, 7.41, 29.0], [1.66, 9.05, 28.95], [0.39, 2.3, 41.03], [2.54, 5.61, 41.04], [1.46, 3.96, 41.19], [2.72, 3.09, 39.63], [0.2, 4.82, 39.63], [3.97, 1.41, 39.7], [2.75, 5.67, 38.11], [0.18, 2.24, 38.1], [1.46, 3.96, 38.09], [0.19, 4.79, 36.56], [2.74, 3.12, 36.56], [1.46, 1.42, 36.58], [2.72, 5.66, 35.03], [0.2, 2.26, 35.03], [3.97, 3.96, 35.03], [2.72, 3.14, 33.5], [0.16, 4.82, 33.49], [1.48, 6.49, 33.46], [0.1, 2.29, 32.0], [2.76, 5.65, 31.88], [1.41, 3.98, 31.96], [2.63, 3.12, 30.41], [0.18, 4.8, 30.38], [3.97, 6.5, 30.21], [2.65, 5.51, 28.77], [0.06, 2.28, 28.98], [1.29, 3.96, 28.84]], "relaxed_positions_A": [[2.72, 7.2, 6.81], [4.8, 14.83, 6.81], [2.23, 4.47, 7.57], [0.28, 12.09, 7.56], [3.44, 5.85, 7.76], [4.08, 13.48, 7.76], [1.29, 0.38, 7.79], [1.21, 8.01, 7.79], [2.84, 1.59, 7.69], [4.68, 9.22, 7.69], [0.29, 6.28, 8.09], [2.21, 13.91, 8.09], [2.96, 11.53, 8.65], [4.57, 3.9, 8.65], [3.64, 2.23, 9.14], [3.88, 9.86, 9.14], [0.3, 1.3, 9.25], [2.21, 8.93, 9.25], [4.78, 13.77, 9.47], [2.74, 6.15, 9.47], [1.39, 12.43, 9.34], [1.12, 4.81, 9.34], [2.07, 3.26, 10.01], [0.43, 10.89, 10.0], [4.73, 8.42, 10.35], [2.79, 0.79, 10.34], [2.07, 13.18, 10.87], [0.44, 5.56, 10.87], [3.74, 14.34, 11.14], [3.78, 6.72, 11.14], [1.31, 9.14, 11.16], [1.2, 1.51, 11.16], [2.94, 10.35, 11.27], [4.58, 2.72, 11.27], [2.08, 7.65, 11.81], [0.43, 0.02, 11.81], [2.96, 5.08, 12.16], [4.56, 12.71, 12.16], [2.1, 2.35, 12.66], [0.4, 9.98, 12.66], [3.75, 3.59, 12.79], [3.77, 11.22, 12.79], [1.25, 13.63, 12.83], [1.25, 6.0, 12.83], [2.95, 14.78, 12.98], [4.57, 7.15, 12.98], [0.36, 4.27, 13.54], [2.15, 11.9, 13.54], [2.91, 9.45, 13.97], [4.61, 1.83, 13.97], [3.75, 0.15, 14.47], [3.77, 7.78, 14.47], [0.36, 14.39, 14.55], [2.15, 6.77, 14.55], [4.65, 11.45, 14.66], [2.87, 3.82, 14.66], [1.26, 10.44, 14.73], [1.24, 2.81, 14.73], [2.1, 1.14, 15.24], [0.4, 8.76, 15.24], [4.65, 6.32, 15.66], [2.87, 13.95, 15.66], [2.07, 11.06, 16.22], [0.44, 3.44, 16.22], [3.76, 12.21, 16.37], [3.76, 4.59, 16.37], [1.26, 7.0, 16.42], [1.24, 14.63, 16.42], [2.91, 8.24, 16.54], [4.61, 0.61, 16.54], [2.07, 5.52, 17.06], [0.44, 13.14, 17.06], [2.95, 2.96, 17.42], [4.57, 10.58, 17.42], [2.1, 0.23, 17.94], [0.4, 7.86, 17.94], [3.75, 1.47, 18.06], [3.77, 9.1, 18.06], [1.25, 11.51, 18.11], [1.25, 3.89, 18.11], [2.95, 12.66, 18.26], [4.57, 5.04, 18.26], [0.36, 2.15, 18.82], [2.15, 9.78, 18.82], [2.91, 7.34, 19.24], [4.61, 14.96, 19.24], [3.75, 13.29, 19.74], [3.77, 5.66, 19.74], [0.36, 12.28, 19.82], [2.15, 4.65, 19.82], [4.65, 9.33, 19.93], [2.87, 1.71, 19.93], [1.26, 8.32, 20.01], [1.24, 0.69, 20.01], [2.1, 14.27, 20.51], [0.4, 6.65, 20.51], [4.65, 4.2, 20.93], [2.87, 11.83, 20.93], [2.07, 8.95, 21.5], [0.44, 1.32, 21.5], [3.76, 10.1, 21.64], [3.76, 2.47, 21.64], [1.26, 4.88, 21.69], [1.24, 12.51, 21.69], [2.91, 6.12, 21.82], [4.61, 13.75, 21.82], [2.11, 3.42, 22.31], [0.42, 11.05, 22.35], [2.94, 0.87, 22.67], [4.57, 8.5, 22.68], [2.04, 13.42, 23.2], [0.45, 5.8, 23.2], [3.7, 14.62, 23.29], [3.76, 7.01, 23.3], [1.17, 9.42, 23.45], [1.36, 1.87, 23.49], [2.82, 10.58, 23.63], [4.75, 3.01, 23.67], [0.2, 0.15, 24.3], [2.25, 7.82, 24.28], [2.91, 5.26, 24.39], [4.55, 12.81, 24.46], [3.59, 11.27, 25.11], [3.99, 3.8, 25.14], [5.06, 10.05, 25.21], [2.51, 2.55, 25.11], [4.64, 7.13, 25.11], [2.81, 14.78, 25.1], [1.24, 6.08, 25.22], [1.18, 13.79, 25.27], [1.98, 12.22, 25.82], [0.74, 4.43, 25.99], [-0.04, 2.26, 26.85], [2.56, 9.93, 26.62], [1.93, 6.78, 26.98], [0.23, 14.14, 26.8], [3.21, 8.11, 26.12], [4.17, 0.54, 26.2], [1.98, 2.91, 27.13], [0.6, 10.04, 27.25], [3.24, 4.48, 27.0], [4.29, 11.62, 27.26], [2.53, 0.99, 27.14], [4.67, 8.32, 27.32], [0.36, 12.61, 40.96], [2.52, 0.66, 40.96], [1.44, 14.26, 41.12], [2.7, 13.4, 39.55], [0.18, 15.12, 39.55], [3.95, 11.72, 39.63], [2.72, 0.72, 38.03], [0.15, 12.55, 38.03], [1.44, 14.26, 38.01], [0.16, 15.1, 36.49], [2.72, 13.42, 36.49], [1.44, 11.72, 36.51], [2.69, 0.71, 34.96], [0.18, 12.56, 34.96], [3.95, 14.26, 34.96], [2.73, 13.39, 33.43], [0.16, 15.1, 33.44], [1.42, 1.56, 33.43], [0.18, 12.57, 31.87], [2.7, 0.68, 31.96], [1.44, 14.25, 31.93], [2.72, 13.36, 30.35], [0.09, 15.1, 30.4], [3.87, 1.53, 30.43], [2.45, 0.71, 29.03], [0.32, 12.7, 28.72], [1.46, 14.27, 29.02], [0.36, 7.52, 40.96], [2.52, 10.83, 40.96], [1.44, 9.18, 41.12], [2.7, 8.31, 39.55], [0.18, 10.03, 39.55], [3.95, 6.63, 39.63], [2.72, 10.89, 38.03], [0.15, 7.46, 38.03], [1.44, 9.17, 38.01], [0.16, 10.01, 36.49], [2.72, 8.34, 36.49], [1.44, 6.63, 36.51], [2.69, 10.88, 34.96], [0.18, 7.47, 34.96], [3.95, 9.18, 34.96], [2.73, 8.32, 33.41], [0.17, 10.03, 33.41], [1.45, 11.71, 33.38], [0.17, 7.51, 31.87], [2.77, 10.87, 31.86], [1.48, 9.18, 31.89], [2.77, 8.34, 30.35], [0.23, 10.05, 30.32], [4.03, 11.75, 30.24], [2.85, 10.82, 28.65], [0.46, 7.49, 28.92], [1.58, 9.21, 28.89], [0.36, 2.44, 40.96], [2.52, 5.74, 40.96], [1.44, 4.09, 41.12], [2.7, 3.23, 39.55], [0.18, 4.95, 39.55], [3.95, 1.55, 39.63], [2.72, 5.8, 38.03], [0.15, 2.38, 38.03], [1.44, 4.09, 38.01], [0.16, 4.93, 36.49], [2.72, 3.25, 36.49], [1.44, 1.55, 36.51], [2.69, 5.79, 34.96], [0.18, 2.39, 34.96], [3.95, 4.09, 34.96], [2.71, 3.26, 33.42], [0.14, 4.96, 33.4], [1.45, 6.63, 33.38], [0.12, 2.4, 31.93], [2.71, 5.79, 31.81], [1.41, 4.1, 31.9], [2.63, 3.25, 30.34], [0.14, 4.94, 30.32], [3.94, 6.62, 30.15], [2.56, 5.67, 28.69], [-0.0, 2.41, 28.91], [1.32, 4.03, 28.83]], "largest_force_eV_per_A": 0.069}, "run_times": ["structure search with the learned potential PET-MAD and D3 (225 atoms): 694 s on 16 vCPUs (AMD EPYC).", "r²SCAN+rVV10 potentials and edges of a bulk crystal in our DFT code (36 atoms): 7 s on 16 vCPUs (AMD EPYC).", "HSE06 band edges of a bulk crystal in our DFT code (36 atoms): 15 s on 60 vCPUs (AMD EPYC).", "r²SCAN+rVV10 relaxation of a slab in our DFT code, 3 runs (81 to 225 atoms): 112 to 3,435 s each on 16 vCPUs (AMD EPYC, Intel Xeon).", "r²SCAN+rVV10 single point of a slab in our DFT code, 3 runs (81 to 225 atoms): 66 to 609 s each on 16 vCPUs (Intel Xeon)."]}